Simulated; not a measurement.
{"property": "wetting of a surface by a metal: the energies of its first pseudomorphic layers", "metal": "Nb", "substrate": "Rh(110)", "series": ["Whole layers on Rh(110), by the metal", "Whole layers of Nb, by the substrate"], "slab": "The slab was cut from the bulk crystal, and its lowest 3 atoms are held. Its cell has 11 atoms.", "method": "Plane-wave PAW DFT in our DFT code, with a dipole correction, a 18×13 k-mesh shifted off Γ and 0.15 eV of Gaussian smearing, from which the energies are extrapolated to none. r²SCAN+rVV10 (cutoff 450 eV) chose the structures. PBEsol (420 eV), rev-vdW-DF2 (420 eV) and RPBE (420 eV) relaxed those again wherever they give a value, with no wider search. Each of these has its own lattice constant. r²SCAN+rVV10 in VASP (600 eV) gives single points on r²SCAN+rVV10's structures, for which two starts of the spins were tried. In our DFT code each final energy had a search for lower electronic states with collinear spins, which doesn't try every magnetic order. There is no spin–orbit, zero-point or thermal term, and no vibrations were calculated. The free atom is in each method's lowest state, which needn't be the real atom's.", "search": "Each layer has one atom in the face's smallest cell. It was relaxed from each deep hollow of the best stack so far. The stacks of two and three were also built whole on the clean slab, with each layer in either of its two deepest places, and relaxed. Each method then relaxed the best again from a shifted start with no symmetry, while the other places may be saddles. The buried layer began as the first, with its atom and the substrate's top one swapped. The face's smallest cell allows nothing with a longer period, such as a slightly denser or looser layer, a dislocation, a ripple, or an alloy or antiferromagnetic order within a layer, any of which could lie lower. The clean face is unreconstructed too, which favours wetting where the real one reconstructs.", "definitions": "A layer's energy is the best stack's with it less the best without it, for each atom, over the unstrained bulk metal. If the first is negative, a whole layer is lower than large islands on this bare surface, so the metal wets it in equilibrium. If it's positive, this pseudomorphic layer alone doesn't wet.", "known_errors": "This method missed our own mark against measurements. In r²SCAN+rVV10 the first layer's sign gave the observed growth in 29 of 35 pairs, and wrongly said 'wets' in 1 and 'does not wet' in 5, while guessing that metals alone are wetted gets 29. Most of the latter misses are cobalt's. Real growth needn't be in equilibrium, and no nitride or carbide was among those pairs. On twelve of their own faces, metals' layers, which should be zero, were within 0.04 eV of it (about 1% of their cohesive energies). The smallest cell can hold a layer that isn't stable. ", "doubts": ["Some of these results are doubtful; see the notes after them."], "layers'_energies_over_the_bulk_metal_eV": {"layer 1": {"r²SCAN+rVV10": -0.73, "PBEsol": -0.64, "rev-vdW-DF2": -0.6, "RPBE": -0.51}, "layer 2": {"r²SCAN+rVV10": 0.3, "PBEsol": 0.24, "rev-vdW-DF2": 0.22, "RPBE": 0.26}, "layer 3": {"r²SCAN+rVV10": 0.22, "PBEsol": 0.22, "rev-vdW-DF2": 0.2, "RPBE": 0.2}}, "agreement_on_the_sign": {"layer 1": "all 4 methods agree", "layer 2": "all 4 methods agree", "layer 3": "all 4 methods agree"}, "first_layer's_change_of_the_surface_energy_J_per_m2": {"r²SCAN+rVV10": -1.15, "PBEsol": -1.01, "rev-vdW-DF2": -0.94, "RPBE": -0.77}, "first_layer's_binding_against_free_atoms_eV": {"r²SCAN+rVV10": 7.49, "PBEsol": 8.34, "rev-vdW-DF2": 7.95, "RPBE": 6.89, "r²SCAN+rVV10 in VASP": 7.45}, "first_layer_buried_under_the_substrate's_top_layer_over_lying_on_it_eV": {"r²SCAN+rVV10": -0.68, "PBEsol": -0.7, "rev-vdW-DF2": -0.76, "RPBE": -0.81}, "free_atom's_unpaired_electrons": {"r²SCAN+rVV10": 5.0, "PBEsol": 5.0, "rev-vdW-DF2": 5.0, "RPBE": 5.0, "r²SCAN+rVV10 in VASP": 5.0}, "bulk_metal_cohesive_energy_eV": {"r²SCAN+rVV10": 6.76, "PBEsol": 7.7, "rev-vdW-DF2": 7.34, "RPBE": 6.39}, "in_r²SCAN+rVV10": {"surface_cell_ang": [[2.679, 0.0], [0.0, 3.788]], "bulk_metal": "bcc, with a = 3.294 Å", "principal_strains_of_the_layers_percent": {"against fcc (110) at the same volume per atom": [-8.7, -8.7]}, "clean_slab": {"work_function_eV": 4.58}, "with 1 layer": {"neighbours_beneath_from_the_first_layer_up": ["4 Rh at 2.65 Å and 1 Rh at 2.66 Å, and straight above Rh at a depth of 2.66 Å"], "bader_charges_from_the_first_layer_up_e": [0.83], "Hirshfeld_moments_from_the_first_layer_up_muB": [0.69], "top_layer's_d_band_centre_within_-10_to_8_eV_of_the_Fermi_level_eV": 0.36, "work_function_eV": 3.92, "atoms_ang": ["Rh 0.000 0.000 2.000", "Rh 1.339 1.894 3.339", "Rh 0.000 0.000 4.679", "Rh 1.339 1.894 6.029", "Rh 0.000 0.000 7.336", "Rh 1.339 1.894 8.682", "Rh 0.000 0.000 10.017", "Rh 1.339 1.894 11.351", "Rh 0.000 0.000 12.713", "Rh 1.339 1.894 14.077", "Rh 0.000 0.000 15.462", "Nb 1.339 1.894 16.733"]}, "with 2 layers": {"neighbours_beneath_from_the_first_layer_up": ["4 Rh at 2.70 Å and 1 Rh at 2.75 Å, and straight above Rh at a depth of 2.75 Å", "4 Nb at 2.91 Å and 1 Rh at 3.13 Å, and straight above Rh at a depth of 3.13 Å"], "bader_charges_from_the_first_layer_up_e": [0.67, 0.05], "Hirshfeld_moments_from_the_first_layer_up_muB": [0.01, -0.09], "top_layer's_d_band_centre_within_-10_to_8_eV_of_the_Fermi_level_eV": 0.79, "work_function_eV": 3.86, "atoms_ang": ["Rh 0.000 0.000 2.000", "Rh 1.339 1.894 3.339", "Rh 0.000 0.000 4.679", "Rh 1.339 1.894 6.033", "Rh 0.000 0.000 7.333", "Rh 1.339 1.894 8.690", "Rh 0.000 0.000 10.022", "Rh 1.339 1.894 11.343", "Rh 0.000 0.000 12.725", "Rh 1.339 1.894 14.054", "Rh 0.000 0.000 15.432", "Nb 1.339 1.894 16.807", "Nb 2.678 3.788 18.566"]}, "with 3 layers": {"neighbours_beneath_from_the_first_layer_up": ["4 Rh at 2.68 Å and 1 Rh at 2.74 Å, and straight above Rh at a depth of 2.74 Å", "4 Nb at 2.93 Å and 1 Rh at 3.14 Å, and straight above Rh at a depth of 3.14 Å", "4 Nb at 2.87 Å, and straight above Nb at a depth of 3.49 Å"], "bader_charges_from_the_first_layer_up_e": [0.74, 0.0, 0.03], "Hirshfeld_moments_from_the_first_layer_up_muB": [0.01, 0.04, 0.45], "top_layer's_d_band_centre_within_-10_to_8_eV_of_the_Fermi_level_eV": 0.77, "work_function_eV": 4.04, "atoms_ang": ["Rh 0.000 0.000 2.000", "Rh 1.339 1.894 3.339", "Rh 0.000 0.000 4.679", "Rh 1.340 1.894 6.033", "Rh 0.000 0.000 7.335", "Rh 1.340 1.894 8.689", "Rh 0.000 0.000 10.022", "Rh 1.340 1.894 11.346", "Rh 0.000 0.000 12.723", "Rh 1.340 1.894 14.059", "Rh 0.000 0.000 15.453", "Nb 1.340 1.894 16.797", "Nb 2.678 3.788 18.594", "Nb 4.017 5.682 20.291"]}, "with the buried layer": {"top_atoms_ang": ["Rh 0.000 0.000 12.723", "Rh 1.339 1.894 14.070", "Nb 0.000 0.000 15.473", "Rh 1.339 1.894 16.829"]}}, "notes_on_the_results": {"doubts": ["The program questioned the state or energy of the free atom in PBEsol (fractionally_occupied_shell) and the free atom in rev-vdW-DF2 (fractionally_occupied_shell).", "The clean slab is magnetic in r²SCAN+rVV10, which may be an artefact, and the energies there include whatever of that magnetism the metal quenches."]}, "run_times": ["r²SCAN+rVV10 relaxation of a bulk metal in our DFT code, 2 runs (1 atoms): 9 to 10 s each on 8 vCPUs (AMD EPYC).", "r²SCAN+rVV10 relaxation of a clean slab in our DFT code (11 atoms): 296 s on 16 vCPUs (AMD EPYC).", "r²SCAN+rVV10 relaxation of whole layers, with the search for lower states, in our DFT code, 18 runs (12 to 14 atoms): 327 to 1,345 s each on 8 vCPUs (AMD EPYC, AMD EPYC 9755, Intel Xeon).", "r²SCAN+rVV10 relaxation of whole layers from a shifted start, with no symmetry, in our DFT code, 4 runs (12 to 14 atoms): 172 to 369 s each on 8 vCPUs (AMD EPYC).", "PBEsol relaxation of a bulk metal in our DFT code, 2 runs (1 atoms): 8 s each on 8 vCPUs (AMD EPYC).", "PBEsol relaxation of a clean slab in our DFT code (11 atoms): 32 s on 16 vCPUs (AMD EPYC).", "PBEsol relaxation of whole layers, with the search for lower states, in our DFT code, 4 runs (12 to 14 atoms): 123 to 358 s each on 8 vCPUs (AMD EPYC).", "PBEsol relaxation of whole layers from a shifted start, with no symmetry, in our DFT code, 4 runs (12 to 14 atoms): 72 to 218 s each on 8 vCPUs (AMD EPYC).", "rev-vdW-DF2 relaxation of a bulk metal in our DFT code, 2 runs (1 atoms): 8 to 9 s each on 8 vCPUs (AMD EPYC).", "rev-vdW-DF2 relaxation of a clean slab in our DFT code (11 atoms): 38 s on 16 vCPUs (AMD EPYC).", "rev-vdW-DF2 relaxation of whole layers, with the search for lower states, in our DFT code, 4 runs (12 to 14 atoms): 127 to 395 s each on 8 vCPUs (AMD EPYC).", "rev-vdW-DF2 relaxation of whole layers from a shifted start, with no symmetry, in our DFT code, 4 runs (12 to 14 atoms): 94 to 192 s each on 8 vCPUs (AMD EPYC).", "RPBE relaxation of a bulk metal in our DFT code, 2 runs (1 atoms): 8 s each on 8 vCPUs (AMD EPYC).", "RPBE relaxation of a clean slab in our DFT code (11 atoms): 40 s on 16 vCPUs (AMD EPYC).", "RPBE relaxation of whole layers, with the search for lower states, in our DFT code, 4 runs (12 to 14 atoms): 123 to 289 s each on 8 vCPUs (AMD EPYC, Intel Xeon).", "RPBE relaxation of whole layers from a shifted start, with no symmetry, in our DFT code, 4 runs (12 to 14 atoms): 76 to 481 s each on 8 vCPUs (AMD EPYC).", "r²SCAN+rVV10 single point of a clean slab, with the search for lower states, in our DFT code (11 atoms): 188 s on 16 vCPUs (AMD EPYC).", "r²SCAN+rVV10 states of a free atom in our DFT code (1 atoms): 89 s on 8 vCPUs (AMD EPYC).", "PBEsol single point of a clean slab, with the search for lower states, in our DFT code (11 atoms): 56 s on 16 vCPUs (AMD EPYC).", "PBEsol states of a free atom in our DFT code (1 atoms): 28 s on 8 vCPUs (AMD EPYC).", "rev-vdW-DF2 single point of a clean slab, with the search for lower states, in our DFT code (11 atoms): 64 s on 16 vCPUs (AMD EPYC).", "rev-vdW-DF2 states of a free atom in our DFT code (1 atoms): 267 s on 8 vCPUs (AMD EPYC).", "RPBE single point of a clean slab, with the search for lower states, in our DFT code (11 atoms): 69 s on 16 vCPUs (AMD EPYC).", "RPBE states of a free atom in our DFT code (1 atoms): 17 s on 8 vCPUs (AMD EPYC)."]}